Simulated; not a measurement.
{"formula": "YZr2Pb", "space_group": "Cmcm", "property": "orbital make-up of the electronic states", "method": {"name": "r²SCAN, with Löwdin's projections of the states", "program": "our DFT code", "known_error": "In our tests on 61 crystals, our DFT code and VASP agreed within 0.05 eV on a centre and 1 point on a share nine times in ten, but another choice of orbitals often changes a share by 10 to 60% of itself, and typically moves a centre by 0.1 eV, or by 0.3 for an early metal's d and 0.7 for a metal's p."}, "notes": ["Our DFT code projects the states on free atoms' orbitals, made orthogonal by Löwdin's method, and our own script averages over energy, so counts and shares are approximate.", "A shell's centre is the mean energy of the middle 80% of its filled states, over all its element's atoms, and its marks are the means around their 10% and 90% points. Its count includes its share of the bonds, so a formally empty shell has one too.", "Energies are from the Fermi level, and states are counted down to −17 eV. A shell may have gaps between its marks, so its centre is a mean and needn't be a level. Weight in a distant band can pull a mark far out, and the centre too.", "Densities of states are of both spins, and are converged to about 5%, except beside narrow peaks and in dips. Those at the Fermi level are averaged over about 0.1 eV, so beside a steep edge they take in its tail.", "The rest of the states lies in shells that aren't named, such as most elements' outer s, or in no orbital, as between the atoms. Most metals' empty p shells aren't projected on, so their neighbours' counts and shares take in part of that weight.", "The d shell of Y is wide enough to take in part of the neighbours' states, so its weight in the filled states and at the Fermi level can be too high.", "These states are calculated without spin–orbit coupling, which would split Pb 6p."], "values": {"filled_shells": {"Y 4d": {"electrons_per_atom": 1.9, "centre_eV": -1.85, "lower_mark_eV": -6.6, "upper_mark_eV": -0.4}, "Zr 4d": {"electrons_per_atom": 3.0, "centre_eV": -1.34, "lower_mark_eV": -2.8, "upper_mark_eV": -0.4}, "Pb 6s": {"electrons_per_atom": 1.5, "centre_eV": -8.97, "lower_mark_eV": -9.4, "upper_mark_eV": -7.5}, "Pb 6p": {"electrons_per_atom": 3.3, "centre_eV": -2.15, "lower_mark_eV": -3.6, "upper_mark_eV": -0.8}}, "states_at_the_fermi_level_per_eV_per_atom": 0.45, "mean_states_per_eV_per_atom_in_ranges_from_the_fermi_level": {"−1.5 to 0 eV": 1.04, "−0.3 to 0 eV": 0.4, "0 to 0.3 eV": 0.82, "0 to 1.5 eV": 0.82}, "shares_at_the_fermi_level_percent": {"Zr 4d": 58, "Y 4d": 31, "Pb 6p": 4, "the rest": 6}, "states_at_the_fermi_level_per_eV_per_atom_of_its_element": {"Y 4d": 0.56, "Zr 4d": 0.52, "Pb 6s": 0.004, "Pb 6p": 0.075}}, "structure": {"cell": {"a": 4.41, "b": 21.51, "c": 4.427}, "sites": [["Y", "4c", 0, 0.1893, 0.25], ["Zr", "4c", 0, 0.5516, 0.25], ["Zr", "4c", 0, 0.9468, 0.25], ["Pb", "4c", 0, 0.3382, 0.25]], "relaxed_in": "r²SCAN", "starting_structure": "a guess, made by putting other elements into another crystal's structure, and relaxing or resizing it with learned potentials"}, "ground_state": {"method": "r²SCAN", "program": "our DFT code", "energy_above_hull_meV_per_atom": 0, "magnetic_order": "none"}, "notes_on_the_results": {"notes": ["Within 1.5 eV of the Fermi level the density of states, per eV and atom and averaged over about 0.1 eV, is highest (1.50) at −1.15 eV. It stays above half of that from −2.03 to −0.33 eV, which reaches beyond those 1.5 eV. Within 1.5 eV of the Fermi level it is lowest (0.37) at −0.10 eV."]}, "run_times": {"this_property": ["Our DFT code, r²SCAN single point with density of states (8 atoms, 8×8×8 k-mesh, 15×15×15 k-mesh for the density of states): 72 s on 16 vCPUs (Intel Xeon)."]}}